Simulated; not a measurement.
{"series": "Wet etching by H₃O⁺ (hydrolysis), with 3 further water molecules: Si(OH)₂R–NHSiH₃", "what_changes": "the group R on the centre", "about": "These values are gathered from the members' own records, and the series may have further members that aren't given here. A pair of members is compared in the methods that have both. The methods disagree on it if two put it in opposite orders, each by more than any stated margin, and it's otherwise too close to tell if one is within that margin. Signs are counted likewise. A percentage is null where the mean size is within the margin. Agreement between methods doesn't show that they're right.", "quantities": [{"quantity": "the free-energy barrier at 25 °C, in kJ/mol, as the largest rise from the separate reactants, their complex or an intermediate", "methods_and_checks": ["Each cluster is a free molecule, whose name gives the bond that breaks after a dash, or as atoms 1 and 2 of its SMILES, and one step's rate isn't a film's etch rate. The functionals' values are def2-TZVPD single points by PySCF 2.15.1, in SMD water unless another continuum is named, on B3LYP-D4's structures, which a learned potential proposed, and with B3LYP-D4's vibrations. Any CCSD(T) is Psi4 1.11's DLPNO, with MP2's correction to the basis limit and ωB97M-V's solvation. The separate reactants are the cluster alone, and the etchant with its waters, each at 1 mol/L but for water, which is pure. Every method's barrier is along the path whose top is the lowest found by ωB97M-V, though it may start from a minimum beside that path, and every method's highest free energy is on that same path, which needn't be the lowest by the other methods. These calculations missed their check against measurements. ωB97M-V's barriers are 13 kJ/mol (17%) off on average for molecules in water, and order 49 of 53 clearly different pairs rightly, but its differences are about as far off as the measured ones are large. Against films' etch rates it's 27 kJ/mol (30%) off for Si, Ge and their compounds, and 44 (54%) too low for metals' oxides. It orders only 24 of 35 clear pairs of films rightly, and wrongly makes nitride faster than silica in dilute HF, and Ge slower than Si in H₂O₂.", "Water's own path also runs in such a bath, so a barrier above water's doesn't mean that this etchant slows the step."], "members": [{"member": "SiH(OH)₂–NHSiH₃", "note": "Associative. Its record lists a doubt.", "ωB97M-V": 38.1, "PBE0-D3(BJ)": 41.8, "r²SCAN-D4": 39.4, "LC-ωPBE-D3(BJ)": 43.1, "CCSD(T)": 40.6, "ωB97M-V in C-PCM": 30.9}, {"member": "Si(CH₃)(OH)₂–NHSiH₃", "note": "Associative.", "ωB97M-V": 40.7, "PBE0-D3(BJ)": 43.9, "r²SCAN-D4": 42.0, "LC-ωPBE-D3(BJ)": 44.2, "ωB97M-V in C-PCM": 38.9}, {"member": "Si(CH₂SiH₃)(OH)₂–NHSiH₃", "note": "Associative.", "ωB97M-V": 44.9, "PBE0-D3(BJ)": 42.9, "r²SCAN-D4": 41.4, "LC-ωPBE-D3(BJ)": 45.5, "ωB97M-V in C-PCM": 44.0}, {"member": "SiCl(OH)₂–NHSiH₃", "note": "Associative.", "ωB97M-V": 54.2, "PBE0-D3(BJ)": 57.7, "r²SCAN-D4": 56.6, "LC-ωPBE-D3(BJ)": 57.4, "CCSD(T)": 56.3, "ωB97M-V in C-PCM": 49.8}, {"member": "Si(OPO(OH)₂)(OH)₂–NHSiH₃", "note": "Associative.", "ωB97M-V": 22.9, "PBE0-D3(BJ)": 20.8, "r²SCAN-D4": 18.9, "LC-ωPBE-D3(BJ)": 23.6, "ωB97M-V in C-PCM": 26.3}, {"member": "Si(OSi(OH)₃)(OH)₂–NHSiH₃", "note": "Associative.", "ωB97M-V": 42.1, "PBE0-D3(BJ)": 38.7, "r²SCAN-D4": 34.1, "LC-ωPBE-D3(BJ)": 45.9, "ωB97M-V in C-PCM": 35.1}], "agreement": {"margin": 4.0, "all methods": {"on_each_member's_sign": {"agree": 6, "disagree": 0}, "on_each_pair's_order": {"agree": 9, "disagree": 1, "too_close_to_tell": 5}}, "PBE0-D3(BJ) against ωB97M-V": {"on_each_member's_sign": {"agree": 6, "disagree": 0}, "on_each_pair's_order": {"agree": 9, "disagree": 0, "too_close_to_tell": 6}, "mean_difference": 0.483, "mean_absolute_difference_as_percent_of_the_mean_size": 7.4, "mean_absolute_difference_in_changes_between_members_as_percent_of_their_mean_size": 32.2}, "r²SCAN-D4 against ωB97M-V": {"on_each_member's_sign": {"agree": 6, "disagree": 0}, "on_each_pair's_order": {"agree": 9, "disagree": 0, "too_close_to_tell": 6}, "mean_difference": -1.75, "mean_absolute_difference_as_percent_of_the_mean_size": 8.4, "mean_absolute_difference_in_changes_between_members_as_percent_of_their_mean_size": 40.8}, "LC-ωPBE-D3(BJ) against ωB97M-V": {"on_each_member's_sign": {"agree": 6, "disagree": 0}, "on_each_pair's_order": {"agree": 9, "disagree": 0, "too_close_to_tell": 6}, "mean_difference": 2.8, "mean_absolute_difference_as_percent_of_the_mean_size": 6.9, "mean_absolute_difference_in_changes_between_members_as_percent_of_their_mean_size": 17.7}, "ωB97M-V in C-PCM against ωB97M-V": {"on_each_member's_sign": {"agree": 6, "disagree": 0}, "on_each_pair's_order": {"agree": 11, "disagree": 0, "too_close_to_tell": 4}, "mean_difference": -2.98, "mean_absolute_difference_as_percent_of_the_mean_size": 10.2, "mean_absolute_difference_in_changes_between_members_as_percent_of_their_mean_size": 41.4}, "CCSD(T) against ωB97M-V": {"on_each_member's_sign": {"agree": 2, "disagree": 0}, "on_each_pair's_order": {"agree": 1, "disagree": 0}, "mean_difference": 2.3, "mean_absolute_difference_as_percent_of_the_mean_size": 5.0, "mean_absolute_difference_in_changes_between_members_as_percent_of_their_mean_size": 2.5}}}, {"quantity": "the path's highest free energy above the separate reactants at 25 °C, in kJ/mol", "methods_and_checks": ["Each cluster is a free molecule, whose name gives the bond that breaks after a dash, or as atoms 1 and 2 of its SMILES, and one step's rate isn't a film's etch rate. The functionals' values are def2-TZVPD single points by PySCF 2.15.1, in SMD water unless another continuum is named, on B3LYP-D4's structures, which a learned potential proposed, and with B3LYP-D4's vibrations. Any CCSD(T) is Psi4 1.11's DLPNO, with MP2's correction to the basis limit and ωB97M-V's solvation. The separate reactants are the cluster alone, and the etchant with its waters, each at 1 mol/L but for water, which is pure. Every method's barrier is along the path whose top is the lowest found by ωB97M-V, though it may start from a minimum beside that path, and every method's highest free energy is on that same path, which needn't be the lowest by the other methods. These calculations missed their check against measurements. ωB97M-V's barriers are 13 kJ/mol (17%) off on average for molecules in water, and order 49 of 53 clearly different pairs rightly, but its differences are about as far off as the measured ones are large. Against films' etch rates it's 27 kJ/mol (30%) off for Si, Ge and their compounds, and 44 (54%) too low for metals' oxides. It orders only 24 of 35 clear pairs of films rightly, and wrongly makes nitride faster than silica in dilute HF, and Ge slower than Si in H₂O₂.", "Water's own path also runs in such a bath, so a barrier above water's doesn't mean that this etchant slows the step."], "members": [{"member": "SiH(OH)₂–NHSiH₃", "ωB97M-V": 38.1, "PBE0-D3(BJ)": 41.8, "r²SCAN-D4": 39.4, "LC-ωPBE-D3(BJ)": 43.1, "CCSD(T)": 40.6, "ωB97M-V in C-PCM": 30.9}, {"member": "Si(CH₃)(OH)₂–NHSiH₃", "ωB97M-V": 40.7, "PBE0-D3(BJ)": 43.9, "r²SCAN-D4": 42.0, "LC-ωPBE-D3(BJ)": 44.2, "ωB97M-V in C-PCM": 38.9}, {"member": "Si(CH₂SiH₃)(OH)₂–NHSiH₃", "ωB97M-V": 44.9, "PBE0-D3(BJ)": 42.9, "r²SCAN-D4": 41.4, "LC-ωPBE-D3(BJ)": 45.5, "ωB97M-V in C-PCM": 44.0}, {"member": "SiCl(OH)₂–NHSiH₃", "ωB97M-V": 54.2, "PBE0-D3(BJ)": 57.7, "r²SCAN-D4": 56.6, "LC-ωPBE-D3(BJ)": 57.4, "CCSD(T)": 56.3, "ωB97M-V in C-PCM": 49.8}, {"member": "Si(OPO(OH)₂)(OH)₂–NHSiH₃", "ωB97M-V": 22.9, "PBE0-D3(BJ)": 20.8, "r²SCAN-D4": 18.9, "LC-ωPBE-D3(BJ)": 23.6, "ωB97M-V in C-PCM": 26.3}, {"member": "Si(OSi(OH)₃)(OH)₂–NHSiH₃", "ωB97M-V": 42.1, "PBE0-D3(BJ)": 38.7, "r²SCAN-D4": 34.1, "LC-ωPBE-D3(BJ)": 45.9, "ωB97M-V in C-PCM": 35.1}], "agreement": {"margin": 4.0, "all methods": {"on_each_member's_sign": {"agree": 6, "disagree": 0}, "on_each_pair's_order": {"agree": 9, "disagree": 1, "too_close_to_tell": 5}}, "PBE0-D3(BJ) against ωB97M-V": {"on_each_member's_sign": {"agree": 6, "disagree": 0}, "on_each_pair's_order": {"agree": 9, "disagree": 0, "too_close_to_tell": 6}, "mean_difference": 0.483, "mean_absolute_difference_as_percent_of_the_mean_size": 7.4, "mean_absolute_difference_in_changes_between_members_as_percent_of_their_mean_size": 32.2}, "r²SCAN-D4 against ωB97M-V": {"on_each_member's_sign": {"agree": 6, "disagree": 0}, "on_each_pair's_order": {"agree": 9, "disagree": 0, "too_close_to_tell": 6}, "mean_difference": -1.75, "mean_absolute_difference_as_percent_of_the_mean_size": 8.4, "mean_absolute_difference_in_changes_between_members_as_percent_of_their_mean_size": 40.8}, "LC-ωPBE-D3(BJ) against ωB97M-V": {"on_each_member's_sign": {"agree": 6, "disagree": 0}, "on_each_pair's_order": {"agree": 9, "disagree": 0, "too_close_to_tell": 6}, "mean_difference": 2.8, "mean_absolute_difference_as_percent_of_the_mean_size": 6.9, "mean_absolute_difference_in_changes_between_members_as_percent_of_their_mean_size": 17.7}, "ωB97M-V in C-PCM against ωB97M-V": {"on_each_member's_sign": {"agree": 6, "disagree": 0}, "on_each_pair's_order": {"agree": 11, "disagree": 0, "too_close_to_tell": 4}, "mean_difference": -2.98, "mean_absolute_difference_as_percent_of_the_mean_size": 10.2, "mean_absolute_difference_in_changes_between_members_as_percent_of_their_mean_size": 41.4}, "CCSD(T) against ωB97M-V": {"on_each_member's_sign": {"agree": 2, "disagree": 0}, "on_each_pair's_order": {"agree": 1, "disagree": 0}, "mean_difference": 2.3, "mean_absolute_difference_as_percent_of_the_mean_size": 5.0, "mean_absolute_difference_in_changes_between_members_as_percent_of_their_mean_size": 2.5}}}]}